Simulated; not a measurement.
{"series": "Local modes of P_Si–F_i(0) across hosts", "what_changes": "the host", "about": "These values are gathered from the members' own records, and the series may have further members that aren't given here. A pair of members is compared in the methods that have both. The methods disagree on it if two put it in opposite orders, each by more than any stated margin, and it's otherwise too close to tell if one is within that margin. Signs are counted likewise. A percentage is null where the mean size is within the margin. Agreement between methods doesn't show that they're right.", "quantities": [{"quantity": "the harmonic wavenumber of the highest local vibrational mode of the defect's light atoms and their neighbours, in cm⁻¹", "methods_and_checks": ["Plane-wave PAW DFT in VASP, by finite displacements, in cells of 64 to 224 sites. Each method relaxes the defect itself, on one fixed lattice. A mode counts as local only outside the host's phonon bands, so a defect with none may still vibrate faster than one whose mode lies in a gap between them. Another method's value is for the mode that is highest in r²SCAN, though it may not be that method's own highest. It's r²SCAN's value times their ratio, which may be from a smaller cell or fewer k-points. A small v is a vacancy. For modes of heavier atoms, r²SCAN passed a check against 45 measured lines in semiconductors, with none in an oxide. It found no mode for one. Its harmonic values of the rest were 2.0% off on average and 9% at worst, and its changes between defects in one host were 8% off, with the right sign in 269 of the 270 that were over 3%. HSE06 was about 2% off, and PBEsol and RPBE 3 to 4% too low."], "members": [{"member": "4H-SiC", "note": "In r²SCAN it lies in the gap between the host's phonon bands, from 627 to 740 cm⁻¹. It's mostly a motion of the atoms about the light ones.", "r²SCAN": 699.0, "HSE06": 713.0, "PBEsol": 696.0, "RPBE": 695.0}, {"member": "SiGe, ordered as zinc blende (the real alloy is random)", "note": "In r²SCAN it lies 3% above the host's phonon bands. It's mostly a motion of the atoms about the light ones.", "r²SCAN": 427.0, "HSE06": 435.0, "PBEsol": 417.0, "RPBE": 423.0}], "agreement": {"margin": 10.0, "all methods": {"on_each_member's_sign": {"agree": 2, "disagree": 0}, "on_each_pair's_order": {"agree": 1, "disagree": 0}}, "HSE06 against r²SCAN": {"on_each_member's_sign": {"agree": 2, "disagree": 0}, "on_each_pair's_order": {"agree": 1, "disagree": 0}, "mean_difference": 11.0, "mean_absolute_difference_as_percent_of_the_mean_size": 2.0, "mean_absolute_difference_in_changes_between_members_as_percent_of_their_mean_size": 2.2}, "PBEsol against r²SCAN": {"on_each_member's_sign": {"agree": 2, "disagree": 0}, "on_each_pair's_order": {"agree": 1, "disagree": 0}, "mean_difference": -6.5, "mean_absolute_difference_as_percent_of_the_mean_size": 1.2, "mean_absolute_difference_in_changes_between_members_as_percent_of_their_mean_size": 2.6}, "RPBE against r²SCAN": {"on_each_member's_sign": {"agree": 2, "disagree": 0}, "on_each_pair's_order": {"agree": 1, "disagree": 0}, "mean_difference": -4.0, "mean_absolute_difference_as_percent_of_the_mean_size": 0.7, "mean_absolute_difference_in_changes_between_members_as_percent_of_their_mean_size": 0.0}}}]}